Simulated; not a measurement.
{"series": "Local modes of N_O–v_O in crystalline InGaZnO₄, with Ga and Zn ordered in rows, by charge", "what_changes": "the charge", "about": "These values are gathered from the members' own records, and the series may have further members that aren't given here. A pair of members is compared in the methods that have both. The methods disagree on it if two put it in opposite orders, each by more than any stated margin, and it's otherwise too close to tell if one is within that margin. Signs are counted likewise. A percentage is null where the mean size is within the margin. Agreement between methods doesn't show that they're right.", "quantities": [{"quantity": "the harmonic wavenumber of the highest local vibrational mode of the defect's light atoms and their neighbours, in cm⁻¹", "methods_and_checks": ["Plane-wave PAW DFT in VASP, by finite displacements, in cells of 64 to 224 sites. Each method relaxes the defect itself, on one fixed lattice. A mode counts as local only outside the host's phonon bands, so a defect with none may still vibrate faster than one whose mode lies in a gap between them. Another method's value is for the mode that is highest in r²SCAN, though it may not be that method's own highest. It's r²SCAN's value times their ratio, which may be from a smaller cell or fewer k-points. A small v is a vacancy. For modes of heavier atoms, r²SCAN passed a check against 45 measured lines in semiconductors, with none in an oxide. It found no mode for one. Its harmonic values of the rest were 2.0% off on average and 9% at worst, and its changes between defects in one host were 8% off, with the right sign in 269 of the 270 that were over 3%. HSE06 was about 2% off, and PBEsol and RPBE 3 to 4% too low."], "members": [{"member": "-1", "note": "In r²SCAN it lies 9% above the host's phonon bands. The light atom with the largest share is N (84%), which is nearest to Ga at 1.86 Å and Ga at 1.90 Å.", "r²SCAN": 759.0, "HSE06": 759.0, "PBEsol": 733.0, "RPBE": 754.0}, {"member": "+1", "note": "In r²SCAN it lies 16% above the host's phonon bands. The light atom with the largest share is N (86%), which is nearest to Ga at 1.85 Å and Ga at 1.90 Å.", "r²SCAN": 806.0, "HSE06": 812.0, "PBEsol": 778.0, "RPBE": 801.0}], "agreement": {"margin": 10.0, "all methods": {"on_each_member's_sign": {"agree": 2, "disagree": 0}, "on_each_pair's_order": {"agree": 1, "disagree": 0}}, "HSE06 against r²SCAN": {"on_each_member's_sign": {"agree": 2, "disagree": 0}, "on_each_pair's_order": {"agree": 1, "disagree": 0}, "mean_difference": 3.0, "mean_absolute_difference_as_percent_of_the_mean_size": 0.4, "mean_absolute_difference_in_changes_between_members_as_percent_of_their_mean_size": 12.8}, "PBEsol against r²SCAN": {"on_each_member's_sign": {"agree": 2, "disagree": 0}, "on_each_pair's_order": {"agree": 1, "disagree": 0}, "mean_difference": -27.0, "mean_absolute_difference_as_percent_of_the_mean_size": 3.5, "mean_absolute_difference_in_changes_between_members_as_percent_of_their_mean_size": 4.3}, "RPBE against r²SCAN": {"on_each_member's_sign": {"agree": 2, "disagree": 0}, "on_each_pair's_order": {"agree": 1, "disagree": 0}, "mean_difference": -5.0, "mean_absolute_difference_as_percent_of_the_mean_size": 0.6, "mean_absolute_difference_in_changes_between_members_as_percent_of_their_mean_size": 0.0}}}]}